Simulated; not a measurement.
{"formula": "V14MoAu", "space_group": "P4/mmm", "property": "orbital make-up of the electronic states", "method": {"name": "r²SCAN, with Löwdin's projections of the states", "program": "our DFT code", "known_error": "In our tests on 61 crystals, our DFT code and VASP agreed within 0.05 eV on a centre and 1 point on a share nine times in ten, but another choice of orbitals often changes a share by 10 to 60% of itself, and typically moves a centre by 0.1 eV, or by 0.3 for an early metal's d and 0.7 for a metal's p."}, "notes": ["Our DFT code projects the states on free atoms' orbitals, made orthogonal by Löwdin's method, and our own script averages over energy, so counts and shares are approximate.", "A shell's centre is the mean energy of the middle 80% of its filled states, over all its element's atoms, and its marks are the means around their 10% and 90% points. Its count includes its share of the bonds, so a formally empty shell has one too.", "Energies are from the Fermi level, and states are counted down to −12 eV, or −17 for V 3d and Mo 4d. A shell may have gaps between its marks, so its centre is a mean and needn't be a level. Weight in a distant band can pull a mark far out, and the centre too.", "Densities of states are of both spins, and are converged to about 5%, except beside narrow peaks and in dips. Those at the Fermi level are averaged over about 0.1 eV, so beside a steep edge they take in its tail.", "The rest of the states lies in shells that aren't named, such as most elements' outer s, or in no orbital, as between the atoms. Most metals' empty p shells aren't projected on, so their neighbours' counts and shares take in part of that weight.", "These states are calculated without spin–orbit coupling, which would split Au 5d."], "caution": "The crystal's structure or ground state is in some doubt; see the notes after the results.", "values": {"filled_shells": {"V 3d": {"electrons_per_atom": 4.0, "centre_eV": -1.44, "lower_mark_eV": -3.1, "upper_mark_eV": -0.3}, "Mo 4d": {"electrons_per_atom": 5.5, "centre_eV": -2.32, "lower_mark_eV": -3.5, "upper_mark_eV": -0.8}, "Au 5d": {"electrons_per_atom": 9.4, "centre_eV": -6.02, "lower_mark_eV": -6.1, "upper_mark_eV": -4.8}}, "states_at_the_fermi_level_per_eV_per_atom": 0.96, "mean_states_per_eV_per_atom_in_ranges_from_the_fermi_level": {"−1.5 to 0 eV": 1.6, "−0.3 to 0 eV": 1.17, "0 to 0.3 eV": 0.81, "0 to 1.5 eV": 0.83}, "shares_at_the_fermi_level_percent": {"V 3d": 82, "Mo 4d": 2, "Au 5d": 1, "the rest": 15}, "states_at_the_fermi_level_per_eV_per_atom_of_its_element": {"V 3d": 0.9, "Mo 4d": 0.37, "Au 5d": 0.082}}, "structure": {"cell": {"a": 6.01, "c": 6.052}, "sites": [["V", "1a", 0, 0, 0], ["V", "1c", 0.5, 0.5, 0], ["V", "2e", 0, 0.5, 0.5], ["V", "2f", 0, 0.5, 0], ["V", "8r", 0.2438, 0.2438, 0.2401], ["Mo", "1b", 0, 0, 0.5], ["Au", "1d", 0.5, 0.5, 0.5]], "relaxed_in": "r²SCAN", "starting_structure": "a guess, made by putting other elements into another crystal's structure, and relaxing or resizing it with learned potentials"}, "ground_state": {"method": "r²SCAN", "program": "our DFT code", "energy_above_hull_meV_per_atom": 0, "magnetic_order": "antiferromagnetic"}, "notes_on_the_results": {"notes": ["Within 1.5 eV of the Fermi level the density of states, per eV and atom and averaged over about 0.1 eV, is highest (1.98) at −1.10 eV. It stays above half of that from −1.73 to −0.03 eV, which reaches beyond those 1.5 eV. Within 1.5 eV of the Fermi level it is lowest (0.66) at +0.30 eV.", "The remaining notes are on the crystal's structure and ground state.", "Only some starts reach its moments, and DFT often gives such a metal moments that the real one lacks, so this one's may not be real.", "In its magnetic order, a distortion strains the crystal by up to 1.0% and shifts atoms by up to 0.01 Å, which is averaged out in the structure that is given."]}, "run_times": {"this_property": ["Our DFT code, r²SCAN single point with density of states (32 atoms, 5×5×5 k-mesh, 10×10×10 k-mesh for the density of states, spin-polarised): 3.3 min on 16 vCPUs (AMD EPYC)."]}}